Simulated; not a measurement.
{"formula": "Ca3DyBi3", "space_group": "Cc", "property": "band gap", "method": {"name": "HSE06, without phonons or spin–orbit coupling", "program": "our DFT code", "known_error": "We have no test on a narrow gap among heavy atoms with 4f electrons in the core, and in our tests on 56 compounds of Tl, Pb or Bi, HSE06 without spin–orbit coupling missed the measured gap by 0.5 eV on average, and was usually too wide."}, "notes": ["Spin–orbit coupling, which is left out, may narrow or close this gap.", "In our tests on 266 insulators with bismuth, it took 0.45 eV off the gap in the median, and up to 1.7.", "HSE06's band edges were sought on its k-mesh, at points where the ground state's bands lie at or near their edges, and where its own levels pointed to a narrower gap. So a place that symmetry doesn't fix is usually taken from those bands, and is only rough.", "Real 4f levels can lie within the gap, and absorb light below it.", "The gap with spin–orbit coupling isn't calculated, since our PAW files with 4f electrons in the core are only scalar-relativistic.", "Coordinates of k are in the reciprocal axes of the conventional cell.", "The remaining notes are on the crystal's structure and ground state.", "Dy is calculated as trivalent, with its 4f electrons held in the core, so their moment and levels are left out. Its PAW file is pslibrary's, regenerated with an added f projector that was set by agreement with VASP."], "caution": "The crystal's structure or ground state is in some doubt; see the notes after the results.", "values": {"band_gap_eV": 0.81, "gap_type": "indirect", "valence_top_at": "Γ", "conduction_bottom_at": "near k = (0.25, 0.58, −0.58)", "least_direct_gap_eV": 1.09, "least_direct_gap_at": "Γ", "band_gap_with_spin_orbit_eV": null}, "structure": {"cell": {"a": 9.529, "b": 13.377, "c": 8.274, "beta": 125.08}, "sites": [["Ca", "4a", 0, -0.0001, 0], ["Ca", "4a", 0.1005, 0.2484, 0.7113], ["Ca", "4a", 0.3152, 0.1792, 0.3482], ["Dy", "4a", 0.0683, 0.4269, 0.3522], ["Bi", "4a", 0.2422, 0.3802, 0.1031], ["Bi", "4a", 0.3175, 0.0605, 0.982], ["Bi", "4a", 0.4282, 0.3105, 0.7235]], "relaxed_in": "r²SCAN+rVV10", "starting_structure": "a guess, made by putting other elements into another crystal's structure, and relaxing or resizing it with learned potentials"}, "ground_state": {"method": "r²SCAN+rVV10", "program": "our DFT code", "energy_above_hull_meV_per_atom": 0, "band_gap_eV": 0.63, "magnetic_order_without_4f_moments": "none"}, "notes_on_the_results": {"notes": ["The remaining notes are on the crystal's structure and ground state.", "A further run in VASP shows that spin–orbit coupling may open, close or invert a gap in the ground state."]}, "run_times": {"this_property": ["Our DFT code, HSE06 single point with band energies (14 atoms, 32 k-points, bands at 2 k-points): 2.7 min on 32 vCPUs (Intel Xeon)."]}}